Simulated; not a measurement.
{"formula": "Y3CSe2", "space_group": "Fddd", "property": "Bader charges", "method": {"name": "r²SCAN, with Bader's analysis of the density", "program": "our DFT code", "known_error": "In our tests on over 100 crystals, our DFT code's and VASP's mean charges of an element differed by 0.01 e in the median, and by about 0.3 e at most, in perchlorates, where our DFT code's match a calculation with all the electrons."}, "notes": ["A Bader charge is not an oxidation state: in a salt it's usually smaller, and in an alloy it also counts how the atoms share the space.", "Our own script averages the atoms' charges, and gives any maximum of the density on a bond between two like atoms of a non-metal or metalloid to those atoms.", "Electrons between the atoms, as in an electride, count as an atom's unless the density has a maximum there."], "caution": "The crystal's structure or ground state is in some doubt; see the notes after the results.", "structure": {"origin_choice": 2, "cell": {"a": 7.957, "b": 11.122, "c": 23.209}, "sites": [["Y", "16e", 0.3335, 0.125, 0.125], ["Y", "32h", 0.106, 0.3569, 0.2159], ["C", "16g", 0.125, 0.125, 0.041], ["Se", "16g", 0.125, 0.125, 0.3788], ["Se", "16g", 0.125, 0.125, 0.5456]], "relaxed_in": "r²SCAN", "starting_structure": "a guess, made by putting other elements into another crystal's structure, and relaxing or resizing it with learned potentials"}, "values": {"mean_charges_e": {"Y": 1.79, "C": -2.38, "Se": -1.49}, "mean_basin_volumes_Å3": {"Y": 15.1, "C": 22.4, "Se": 30.3}}, "ground_state": {"method": "r²SCAN", "program": "our DFT code", "energy_above_hull_meV_per_atom": 0, "magnetic_order": "none"}, "notes_on_the_results": {"notes": ["The remaining notes are on the crystal's structure and ground state.", "Learned potentials relaxed some other structures of this formula and put them higher, and DFT didn't calculate them, so one may still be lower."]}, "run_times": {"this_property": ["Our DFT code, r²SCAN single point with Bader charges (24 atoms, 189 k-points): 26 s on 16 vCPUs (AMD EPYC)."]}}